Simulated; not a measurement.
{"material": "C2/m HgCdO₂(11-1) on P-3m1 La₂O₃(0001)", "family": "junctions of semiconductors and insulators", "design": {"substrate": "La2O3", "film": "HgCdO2", "fit": 1}, "method": "One abrupt interface between two stoichiometric slabs in vacuum, at 0 K, with the film strained to the substrate. Indices are on the axes of each space group's standard setting. Each crystal was relaxed beforehand in r²SCAN+rVV10 in VASP. The learned potential PET-MAD ranked its faces and endings, and with D3 chose the arrangement, and but for magnetic metals and some other magnets set the film's thinning and inner displacements and each slab's far face, which DFT holds as they are. r²SCAN+rVV10 in our DFT code (PAW, 480 eV, dipole correction) relaxed up to 6 Å on each side of the interface, and the same atoms of each slab alone, for up to three pairs of endings. The values are those of the pair with the highest work of separation less the cost of its two cuts, which is the potential's less what the bare slabs gain in DFT. Band edges are those of the unstrained bulk crystals in HSE06, plus any spin–orbit shift from r²SCAN in VASP, lined up by the atoms' potentials in each slab's middle, and followed to the interface along any field there.", "check_against_measurements": {"summary": "The valence offsets were compared with published measurements on 103 pairs, whatever face was measured, and the conduction offsets on 40, many of them derived from measured gaps. They were 0.91 and 0.93 eV off (root mean square). Half of the valence offsets were within 0.38 eV, but 19 missed by over 1 eV, and the worst by 3.9 eV. Sorted afterwards, those with a face that is said to be made neutral by a partly filled plane, or with a warning of a field, did no better than predicting no change, and those with a gap of over 6 eV were about 1.2 eV off. The work and the dipole are unchecked. About a fifth of the library was added after this comparison: most of its magnets, ordered alloys and semimetals, every crystal of over 24 atoms, and those with Pr, Nd or a noble gas.", "properties": {"valence offset": {"bar": "missed, with a mean error in a change of 0.92 eV, against a bar of 0.35 and 1.76 for predicting no change", "least_change_taken_as_resolved": "0.95 eV"}, "conduction offset": {"bar": "missed, with a mean error in a change of 0.70 eV, against a bar of 0.35 and 1.42 for predicting no change", "least_change_taken_as_resolved": "0.95 eV"}}}, "known_limit": "Our DFT code often warns that a k-mesh, which is shifted off Γ, lacks the crystal's symmetry. For 107 bulk crystals with that warning, the HSE06 gaps were within 0.1 eV of VASP's. Its effect on the slabs is untested.", "warnings": ["Nothing tests how far the two crystals would react in time, or whether this interface could be grown. Other faces, endings or oxygen contents can give very different values."], "substrate": {"formula": "La2O3", "space_group": "P-3m1", "lattice_lengths_A": [3.924, 3.924, 6.077], "face": "(0001)", "cells_in_the_ending": 1, "outer_planes_before_relaxing": "O, La at 0.7 Å, O at 2.1 Å", "on_the_relaxed_bare_face": "each element's outermost atom lies at a depth of 0.0 Å for O and 0.6 Å for La", "hse06_gap_eV": 5.27, "r2scan_rvv10_gap_without_spin_orbit_coupling_eV": 4.18, "spin_orbit_coupling_included": true, "bare_ionisation_energy_eV": 6.37, "bare_electron_affinity_eV": 1.09}, "film": {"formula": "HgCdO2", "space_group": "C2/m", "lattice_lengths_A": [6.019, 3.463, 6.466], "face": "(11-1)", "cells_in_the_ending": 1, "outer_planes_before_relaxing": "O, HgCd at 0.6 Å, O at 1.1 Å, O at 2.8 Å", "on_the_relaxed_bare_face": "each element's outermost atom lies at a depth of 0.0 Å for O, 0.3 Å for Hg and 0.4 Å for Cd", "note": "The lattice lengths are the unstrained crystal's, and the bare levels the strained film's.", "hse06_gap_eV": 1.85, "r2scan_rvv10_gap_without_spin_orbit_coupling_eV": 0.79, "spin_orbit_coupling_included": true, "bare_ionisation_energy_eV": 6.09, "bare_electron_affinity_eV": 4.24}, "fit": "4 cells of HgCdO₂(11-1) on 7 of La₂O₃(0001), with [1-10] along [1-100], in 93.3 Å² and 233 atoms; the film is strained by +4.5% and −3.1% in the plane and −0.8% along its normal", "values": {"valence_offset_eV": 0.16, "conduction_offset_eV": -3.27, "work_of_separation_J_per_m2": 0.88, "shortest_distance_across_A": 2.27, "interface_dipole_eV": -0.12, "alignment": "straddling (type I), with the lower conduction edge in HgCdO₂ and the higher valence edge in HgCdO₂"}, "standard_errors": {}, "definitions": {"valence_offset_eV": "The film's valence edge less the substrate's.", "conduction_offset_eV": "The film's conduction edge less the substrate's.", "work_of_separation_J_per_m2": "The energy to part the interface into two relaxed slabs, with the film still strained.", "shortest_distance_across_A": "The shortest distance between an atom of the substrate and one of the film.", "interface_dipole_eV": "How far joining raises the film's levels against the substrate's, from where a common vacuum level puts them."}, "search": ["the learned potential PET-MAD, with D3's dispersion, relaxed 32 placings, and has a work of separation of 1.03 J/m² for this one", "La₂O₃ ends, before relaxing and in one cell of its face, in O, La at 0.7 Å, O at 2.1 Å", "HgCdO₂ ends, before relaxing and in one cell of its face, in O, HgCd at 0.6 Å, O at 1.1 Å, O at 2.8 Å"], "other_endings": [], "bonding": "shortest distance across 2.27 Å (Cd–O, the film's atom first); contacts within 1.17 times their covalent radii and 0.7 Å of both atoms' shortest: Cd–O 2.1 per nm² at 2.27–2.31 Å, O–La 3.2 per nm² at 2.54–2.62 Å, Hg–La 2.1 per nm² at 3.26–3.36 Å, Cd–La 1.1 per nm² at 3.55 Å", "structure": {"cell_A": [[0.0, 6.797, 0.0], [-13.734, -3.398, 0.0], [0.0, 0.0, 51.84]], "symbols": "O La O La O O La O La O O La O La O O La O La O O La O La O O La O La O O La O La O O La O La O O La O La O O La O La O O La O La O O La O La O O La O La O O La O La O O La O La O O La O La O O La O La O O La O La O O La O La O O La O La O O La O La O O Hg Cd O O Hg Cd O O Hg Cd O O Hg Cd O O Hg Cd O O Hg Cd O O Hg Cd O O Hg Cd O O Hg Cd O O Hg Cd O O Hg Cd O O Hg Cd O O Hg Cd O O Hg Cd O O Hg Cd O O Hg Cd O O Hg Cd O O Hg Cd O O Hg Cd O O Hg Cd O O Hg Cd O O Hg Cd O O Hg Cd O O Hg Cd O O Hg Cd O O Hg Cd O O Hg Cd O O Hg Cd O O Hg Cd O O Hg Cd O O Hg Cd O O Hg Cd O", "substrate_atoms": 105, "positions_from_the_learned_potential_A": [[-11.77, 2.26, 6.58], [-9.81, 1.13, 7.21], [-11.77, 0.01, 8.75], [-11.78, 2.26, 10.24], [-9.81, 1.13, 10.91], [-11.77, 2.27, 12.68], [-9.81, 1.13, 13.34], [-11.77, 0.0, 14.83], [-11.77, 2.27, 16.32], [-9.81, 1.13, 16.98], [-11.78, 2.33, 18.76], [-9.81, 1.17, 19.43], [-11.64, 0.34, 20.98], [-11.62, 2.2, 22.56], [-9.58, 1.09, 23.14], [-7.85, 2.26, 6.58], [-5.89, 1.13, 7.21], [-7.85, 0.01, 8.75], [-7.85, 2.26, 10.24], [-5.88, 1.13, 10.91], [-7.85, 2.27, 12.68], [-5.89, 1.13, 13.34], [-7.85, 0.0, 14.83], [-7.85, 2.27, 16.32], [-5.89, 1.13, 16.98], [-7.85, 2.22, 18.66], [-5.89, 1.16, 19.42], [-7.73, -0.14, 20.94], [-7.8, 2.4, 22.48], [-5.94, 1.12, 23.16], [-9.81, -1.14, 6.58], [-7.85, 4.53, 7.21], [-9.81, 3.4, 8.75], [-9.81, -1.13, 10.24], [-7.85, 4.53, 10.91], [-9.81, -1.13, 12.68], [-7.85, 4.53, 13.34], [-9.81, 3.4, 14.83], [-9.81, -1.13, 16.32], [-7.85, 4.53, 16.98], [-9.84, -1.14, 18.8], [-7.84, 4.48, 19.42], [-9.54, 3.24, 20.91], [-9.83, -1.09, 22.44], [-7.92, 4.62, 23.28], [-3.93, 2.26, 6.58], [-1.96, 1.13, 7.21], [-3.92, 0.01, 8.75], [-3.93, 2.26, 10.24], [-1.96, 1.13, 10.91], [-3.92, 2.27, 12.68], [-1.96, 1.13, 13.34], [-3.92, 0.0, 14.83], [-3.92, 2.27, 16.32], [-1.96, 1.13, 16.98], [-3.94, 2.33, 18.74], [-1.98, 1.12, 19.43], [-3.98, 0.38, 20.95], [-3.95, 2.23, 22.51], [-1.92, 1.17, 23.29], [-5.89, -1.14, 6.58], [-3.93, 4.53, 7.21], [-5.88, 3.4, 8.75], [-5.89, -1.13, 10.24], [-3.92, 4.53, 10.91], [-5.89, -1.13, 12.68], [-3.92, 4.53, 13.34], [-5.89, 3.4, 14.83], [-5.89, -1.13, 16.32], [-3.92, 4.53, 16.98], [-5.83, -1.15, 18.78], [-3.93, 4.52, 19.5], [-6.18, 3.3, 20.88], [-5.94, -1.03, 22.36], [-3.91, 4.55, 22.07], [-0.0, 2.26, 6.58], [-11.78, -2.27, 7.21], [-13.73, -3.39, 8.75], [-0.0, 2.26, 10.24], [-11.77, -2.26, 10.91], [-0.0, 2.27, 12.68], [-11.77, -2.27, 13.34], [0.0, 0.0, 14.83], [-0.0, 2.27, 16.32], [-11.77, -2.27, 16.98], [-13.66, -1.16, 18.77], [-11.75, -2.26, 19.5], [-0.5, 6.63, 20.94], [-0.09, 2.34, 22.4], [-11.86, -2.31, 22.1], [-1.96, 5.66, 6.58], [-0.0, 4.53, 7.21], [-1.96, 3.4, 8.75], [-1.96, 5.66, 10.24], [-13.73, 1.13, 10.91], [-1.96, 5.66, 12.68], [-0.0, 4.53, 13.34], [-1.96, 3.4, 14.83], [-1.96, 5.66, 16.32], [-0.0, 4.53, 16.98], [-2.02, 5.61, 18.72], [-0.02, 4.55, 19.44], [-1.63, 3.2, 20.91], [-1.91, 5.73, 22.56], [-13.68, 1.14, 23.19], [-6.6, 4.61, 45.26], [-11.5, -2.19, 45.0], [-7.99, 2.91, 44.87], [-9.54, -2.18, 44.65], [-7.89, 2.92, 42.6], [-5.96, 2.91, 42.19], [-9.4, -2.19, 42.28], [-10.9, 2.9, 41.77], [-9.1, -2.08, 40.05], [-7.21, 4.54, 39.46], [-10.65, 2.84, 39.46], [-12.19, -2.44, 38.86], [-10.13, 2.97, 37.24], [-8.24, 2.8, 36.65], [-11.68, -2.3, 36.65], [-6.35, 2.62, 36.05], [-11.16, -2.17, 34.43], [-9.27, 4.45, 33.84], [-5.84, 2.75, 33.84], [-7.38, 4.28, 33.24], [-12.19, 2.89, 31.62], [-10.3, 2.71, 31.03], [-6.87, 4.41, 31.03], [-8.41, 2.54, 30.43], [-6.62, 4.33, 28.72], [-11.5, -2.47, 28.22], [-8.1, 2.62, 28.2], [-9.58, 4.32, 27.72], [-7.85, 2.59, 25.8], [-12.9, 2.65, 25.55], [-9.21, 4.35, 25.49], [-10.76, -0.9, 24.81], [-13.46, 1.22, 45.26], [-4.64, 4.61, 45.0], [-1.12, 2.91, 44.87], [-2.67, 4.61, 44.65], [-1.02, 2.92, 42.6], [-12.83, -0.49, 42.19], [-2.53, 4.61, 42.28], [-4.03, 2.9, 41.77], [-2.24, 4.71, 40.05], [-0.35, 4.54, 39.46], [-3.78, 2.84, 39.46], [-5.32, 4.36, 38.86], [-3.27, 2.97, 37.24], [-1.37, 2.8, 36.65], [-4.81, 4.5, 36.65], [-13.22, -0.78, 36.05], [-4.29, 4.63, 34.43], [-2.4, 4.45, 33.84], [-12.7, -0.64, 33.84], [-0.51, 4.28, 33.24], [-5.32, 2.89, 31.62], [-3.43, 2.71, 31.03], [-13.73, 1.01, 31.03], [-1.54, 2.54, 30.43], [-13.45, 0.99, 28.71], [-4.7, 4.33, 28.32], [-1.18, 2.65, 28.24], [-2.76, 4.32, 27.89], [-0.86, 2.68, 25.94], [-5.89, 2.67, 25.47], [-2.57, 4.32, 25.69], [-3.95, -0.79, 24.86], [-6.6, 1.22, 45.26], [-11.5, 1.21, 45.0], [-7.99, -0.48, 44.87], [-9.54, 1.21, 44.65], [-7.89, -0.48, 42.6], [-5.96, -0.49, 42.19], [-9.4, 1.21, 42.28], [-10.9, -0.5, 41.77], [-9.1, 1.32, 40.05], [-7.21, 1.14, 39.46], [-10.65, -0.56, 39.46], [-12.19, 0.96, 38.86], [-10.13, -0.43, 37.24], [-8.24, -0.6, 36.65], [-11.68, 1.1, 36.65], [-6.35, -0.78, 36.05], [-11.16, 1.23, 34.43], [-9.27, 1.05, 33.84], [-5.84, -0.64, 33.84], [-7.38, 0.88, 33.24], [-12.19, -0.51, 31.62], [-10.3, -0.69, 31.03], [-6.87, 1.01, 31.03], [-8.41, -0.86, 30.43], [-6.57, 0.97, 28.72], [-11.54, 0.97, 28.22], [-8.1, -0.73, 28.24], [-9.63, 0.94, 27.69], [-7.78, -0.68, 26.0], [-12.65, -0.8, 25.48], [-9.42, 0.93, 25.44], [-10.99, 2.68, 24.96], [-13.46, -2.18, 45.26], [-4.64, 1.21, 45.0], [-1.12, 6.31, 44.87], [-2.67, 1.21, 44.65], [-1.02, 6.32, 42.6], [-12.83, 2.91, 42.19], [-2.53, 1.21, 42.28], [-4.03, -0.5, 41.77], [-2.24, 1.32, 40.05], [-0.35, 1.14, 39.46], [-3.78, -0.56, 39.46], [-5.32, 0.96, 38.86], [-3.27, -0.43, 37.24], [-1.37, 6.19, 36.65], [-4.81, 1.1, 36.65], [-13.22, 2.62, 36.05], [-4.29, 1.23, 34.43], [-2.4, 1.05, 33.84], [-12.7, 2.75, 33.84], [-0.51, 0.88, 33.24], [-5.32, -0.51, 31.62], [-3.43, -0.69, 31.03], [-13.73, -2.39, 31.03], [-1.54, 5.93, 30.43], [-13.42, -2.45, 28.7], [-4.65, 0.98, 28.24], [-1.25, 6.08, 28.25], [-2.74, 0.98, 27.73], [-1.12, 6.0, 25.91], [-5.84, -0.72, 25.56], [-2.47, 0.98, 25.5], [-3.94, 2.72, 24.96]], "relaxed_positions_A": [[-11.77, 2.26, 6.58], [-9.81, 1.13, 7.21], [-11.77, 0.01, 8.75], [-11.78, 2.26, 10.24], [-9.81, 1.13, 10.91], [-11.77, 2.27, 12.68], [-9.81, 1.13, 13.34], [-11.77, 0.0, 14.83], [-11.77, 2.27, 16.32], [-9.81, 1.13, 16.98], [-11.77, 2.31, 18.78], [-9.81, 1.15, 19.42], [-11.68, 0.23, 20.98], [-11.64, 2.19, 22.53], [-9.6, 1.08, 23.13], [-7.85, 2.26, 6.58], [-5.89, 1.13, 7.21], [-7.85, 0.01, 8.75], [-7.85, 2.26, 10.24], [-5.88, 1.13, 10.91], [-7.85, 2.27, 12.68], [-5.89, 1.13, 13.34], [-7.85, 0.0, 14.83], [-7.85, 2.27, 16.32], [-5.89, 1.13, 16.98], [-7.85, 2.24, 18.71], [-5.89, 1.15, 19.41], [-7.76, -0.1, 20.94], [-7.8, 2.35, 22.43], [-5.93, 1.11, 23.18], [-9.81, -1.14, 6.58], [-7.85, 4.53, 7.21], [-9.81, 3.4, 8.75], [-9.81, -1.13, 10.24], [-7.85, 4.53, 10.91], [-9.81, -1.13, 12.68], [-7.85, 4.53, 13.34], [-9.81, 3.4, 14.83], [-9.81, -1.13, 16.32], [-7.85, 4.53, 16.98], [-9.84, -1.14, 18.81], [-7.84, 4.5, 19.41], [-9.63, 3.3, 20.94], [-9.85, -1.13, 22.43], [-7.92, 4.56, 23.31], [-3.93, 2.26, 6.58], [-1.96, 1.13, 7.21], [-3.92, 0.01, 8.75], [-3.93, 2.26, 10.24], [-1.96, 1.13, 10.91], [-3.92, 2.27, 12.68], [-1.96, 1.13, 13.34], [-3.92, 0.0, 14.83], [-3.92, 2.27, 16.32], [-1.96, 1.13, 16.98], [-3.94, 2.32, 18.76], [-1.98, 1.13, 19.41], [-3.95, 0.28, 20.96], [-3.94, 2.22, 22.49], [-1.91, 1.16, 23.27], [-5.89, -1.14, 6.58], [-3.93, 4.53, 7.21], [-5.88, 3.4, 8.75], [-5.89, -1.13, 10.24], [-3.92, 4.53, 10.91], [-5.89, -1.13, 12.68], [-3.92, 4.53, 13.34], [-5.89, 3.4, 14.83], [-5.89, -1.13, 16.32], [-3.92, 4.53, 16.98], [-5.84, -1.14, 18.81], [-3.92, 4.52, 19.49], [-6.13, 3.33, 20.91], [-5.93, -1.07, 22.34], [-3.92, 4.53, 22.26], [-0.0, 2.26, 6.58], [-11.78, -2.27, 7.21], [-13.73, -3.39, 8.75], [-0.0, 2.26, 10.24], [-11.77, -2.26, 10.91], [0.0, 2.27, 12.68], [-11.77, -2.27, 13.34], [0.0, 0.0, 14.83], [0.0, 2.27, 16.32], [-11.77, -2.27, 16.98], [-13.67, -1.15, 18.8], [-11.76, -2.27, 19.47], [-0.36, 6.68, 20.91], [-0.08, 2.34, 22.34], [-11.87, -2.31, 22.39], [-1.96, 5.66, 6.58], [-0.0, 4.53, 7.21], [-1.96, 3.4, 8.75], [-1.96, 5.66, 10.24], [-13.73, 1.13, 10.91], [-1.96, 5.66, 12.68], [0.0, 4.53, 13.34], [-1.96, 3.4, 14.83], [-1.96, 5.66, 16.32], [0.0, 4.53, 16.98], [-2.01, 5.63, 18.75], [-0.01, 4.56, 19.42], [-1.73, 3.28, 20.9], [-1.91, 5.73, 22.47], [-13.69, 1.14, 23.21], [-6.61, 4.62, 45.24], [-11.52, -2.19, 44.98], [-8.0, 2.92, 44.85], [-9.55, -2.18, 44.63], [-7.91, 2.92, 42.58], [-5.98, 2.91, 42.17], [-9.42, -2.19, 42.26], [-10.92, 2.9, 41.75], [-9.12, -2.08, 40.03], [-7.23, 4.54, 39.44], [-10.66, 2.84, 39.44], [-12.21, -2.43, 38.84], [-10.15, 2.97, 37.22], [-8.26, 2.8, 36.63], [-11.69, -2.3, 36.63], [-6.37, 2.62, 36.03], [-11.18, -2.16, 34.41], [-9.29, 4.45, 33.82], [-5.85, 2.76, 33.82], [-7.4, 4.28, 33.22], [-12.21, 2.89, 31.6], [-10.32, 2.71, 31.01], [-6.88, 4.41, 31.01], [-8.43, 2.54, 30.41], [-6.62, 4.33, 28.73], [-11.49, -2.48, 28.2], [-8.09, 2.62, 28.17], [-9.57, 4.31, 27.7], [-7.82, 2.57, 25.84], [-12.87, 2.63, 25.55], [-9.16, 4.33, 25.45], [-10.7, -0.89, 24.89], [-13.48, 1.22, 45.24], [-4.65, 4.61, 44.98], [-1.14, 2.92, 44.85], [-2.69, 4.61, 44.63], [-1.04, 2.92, 42.58], [-12.85, -0.49, 42.17], [-2.55, 4.61, 42.26], [-4.05, 2.9, 41.75], [-2.25, 4.72, 40.03], [-0.36, 4.54, 39.44], [-3.8, 2.84, 39.44], [-5.34, 4.36, 38.84], [-3.28, 2.97, 37.22], [-1.39, 2.8, 36.63], [-4.83, 4.5, 36.63], [-13.24, -0.78, 36.03], [-4.31, 4.63, 34.41], [-2.42, 4.45, 33.82], [-12.72, -0.64, 33.82], [-0.53, 4.28, 33.22], [-5.34, 2.89, 31.6], [-3.45, 2.71, 31.01], [-13.75, 1.01, 31.01], [-1.56, 2.54, 30.41], [-13.44, 0.97, 28.73], [-4.69, 4.32, 28.3], [-1.17, 2.64, 28.21], [-2.75, 4.31, 27.88], [-0.84, 2.68, 25.94], [-5.86, 2.64, 25.44], [-2.53, 4.31, 25.66], [-3.9, -0.78, 24.97], [-6.61, 1.22, 45.24], [-11.52, 1.21, 44.98], [-8.0, -0.48, 44.85], [-9.55, 1.22, 44.63], [-7.91, -0.48, 42.58], [-5.98, -0.49, 42.17], [-9.42, 1.21, 42.26], [-10.92, -0.5, 41.75], [-9.12, 1.32, 40.03], [-7.23, 1.14, 39.44], [-10.66, -0.56, 39.44], [-12.21, 0.96, 38.84], [-10.15, -0.42, 37.22], [-8.26, -0.6, 36.63], [-11.69, 1.1, 36.63], [-6.37, -0.78, 36.03], [-11.18, 1.23, 34.41], [-9.29, 1.06, 33.82], [-5.85, -0.64, 33.82], [-7.4, 0.88, 33.22], [-12.21, -0.51, 31.6], [-10.32, -0.69, 31.01], [-6.88, 1.01, 31.01], [-8.43, -0.86, 30.41], [-6.56, 0.96, 28.74], [-11.53, 0.96, 28.23], [-8.1, -0.74, 28.21], [-9.62, 0.94, 27.7], [-7.76, -0.68, 26.0], [-12.62, -0.8, 25.47], [-9.4, 0.93, 25.42], [-10.96, 2.65, 24.98], [-13.48, -2.18, 45.24], [-4.65, 1.21, 44.98], [-1.14, 6.31, 44.85], [-2.69, 1.22, 44.63], [-1.04, 6.32, 42.58], [-12.85, 2.91, 42.17], [-2.55, 1.21, 42.26], [-4.05, -0.5, 41.75], [-2.25, 1.32, 40.03], [-0.36, 1.14, 39.44], [-3.8, -0.56, 39.44], [-5.34, 0.96, 38.84], [-3.28, -0.42, 37.22], [-1.39, 6.2, 36.63], [-4.83, 1.1, 36.63], [-13.24, 2.62, 36.03], [-4.31, 1.23, 34.41], [-2.42, 1.06, 33.82], [-12.72, 2.76, 33.82], [-0.53, 0.88, 33.22], [-5.34, -0.51, 31.6], [-3.45, -0.69, 31.01], [-13.75, -2.38, 31.01], [-1.56, 5.94, 30.41], [-13.41, -2.46, 28.72], [-4.64, 0.97, 28.24], [-1.24, 6.07, 28.23], [-2.72, 0.98, 27.74], [-1.09, 5.99, 25.96], [-5.81, -0.71, 25.58], [-2.43, 0.97, 25.48], [-3.9, 2.69, 24.98]], "largest_force_eV_per_A": 0.076}, "run_times": ["structure search with the learned potential PET-MAD and D3 (233 atoms): 419 s on 16 vCPUs (Intel Xeon).", "r²SCAN+rVV10 potentials and edges of a bulk crystal in our DFT code, 2 runs (4 to 5 atoms): 4 to 6 s each on 16 vCPUs (AMD EPYC).", "HSE06 band edges of a bulk crystal in our DFT code, 2 runs (4 to 5 atoms): 6 to 7 s each on 16 vCPUs (AMD EPYC).", "r²SCAN+rVV10 relaxation of a slab in our DFT code, 3 runs (105 to 233 atoms): 54 to 2,156 s each on 16 vCPUs (AMD EPYC).", "r²SCAN+rVV10 single point of a slab in our DFT code, 3 runs (105 to 233 atoms): 31 to 440 s each on 16 vCPUs (AMD EPYC)."]}